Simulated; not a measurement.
{"formula": "ScTa2Ru5B2", "space_group": "Cmmm", "property": "plasma frequency and Fermi velocity", "method": {"name": "r²SCAN", "program": "The DFT code and BoltzTraP2 26.3.1", "known_error": "In our tests on 28 metals, its plasma frequencies missed the measured ones by 13% in the median and were mostly too high, most of all in the magnets Fe and FeSn, at 1.7 and 2.6 times the measured."}, "notes": ["BoltzTraP2 interpolated the bands from 855 irreducible k-points. The sums over the Fermi surface are at 300 K, without spin–orbit coupling. The plasma frequency is Drude's, unscreened. All electrons are taken to have one mean free path λ, which isn't calculated. Correlations that make electrons heavier are left out."], "structure": {"cell": {"a": 13.273, "b": 13.261, "c": 3.051}, "sites": [["Sc", "4i", 0, 0.1747, 0], ["Ta", "4e", 0.25, 0.25, 0], ["Ta", "4g", 0.3238, 0, 0], ["Ru", "2c", 0.5, 0, 0.5], ["Ru", "2d", 0, 0, 0.5], ["Ru", "8q", 0.1077, 0.3281, 0.5], ["Ru", "8q", 0.1816, 0.1031, 0.5], ["B", "4g", 0.1194, 0, 0], ["B", "4i", 0, 0.3769, 0]], "relaxed_in": "r²SCAN", "starting_structure": "a guess, made by putting other elements into another crystal's structure, and relaxing or resizing it with learned potentials"}, "values": {"plasma_frequency_eV": 2.49, "rms_fermi_velocity_1e5_m_per_s": 3.07, "resistivity_times_mean_free_path_1e-16_ohm_m2": 26.4, "lowest_plasma_frequency_eV": 2.23, "highest_plasma_frequency_eV": 2.9, "resistivity_times_mean_free_path_along_best_axis_1e-16_ohm_m2": 19.0, "resistivity_times_mean_free_path_along_worst_axis_1e-16_ohm_m2": 34.2}, "ground_state": {"method": "r²SCAN", "program": "dft", "energy_above_hull_meV_per_atom": 0, "magnetic_order": "none"}, "notes_on_the_results": {"notes": ["The plasma frequency is 2.90 eV along c, 2.28 along b and 2.23 along a, with a root mean square of 2.49. On their own k-mesh, these sums have 0.34 states per eV and atom at the Fermi level.", "The resistivity times λ is 19.0 × 10⁻¹⁶ Ω m² along c, 31.3 along a and 34.2 along b, with a harmonic mean of 26.4."]}, "run_times": {"this_property": ["r²SCAN single point with band energies, 8 runs (20 atoms, 162 k-points): from 21 s (bands at 60 k-points) to 92 s (bands at 320 k-points) on 16 vCPUs (Intel Xeon), summing to 8.1 min.", "BoltzTraP2, band interpolation and Boltzmann transport, 4 runs (20 atoms, 11 bands): from 3 s (60 irreducible k-points) to 8 s (855 irreducible k-points) on 4 vCPUs (AMD EPYC), summing to 19 s.", "Together these used 2.2 vCPU-hours."]}}